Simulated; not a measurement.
{"material": "Pm-3m FeNi₃(110) on Fm-3m GeTe(110)", "family": "metals on semiconductors and insulators", "design": {"substrate": "GeTe Fm-3m", "film": "FeNi3", "fit": 1}, "method": "One abrupt interface between two stoichiometric slabs in vacuum, at 0 K, with the film strained to the substrate. Indices are on the axes of each space group's standard setting. Each crystal was relaxed beforehand in r²SCAN+rVV10 in VASP. The learned potential PET-MAD ranked its faces and endings, and with D3 chose the arrangement, and but for magnetic metals and some other magnets set the film's thinning and inner displacements and each slab's far face, which DFT holds as they are. r²SCAN+rVV10 in our DFT code (PAW, 480 eV, dipole correction) relaxed up to 6 Å on each side of the interface, and the same atoms of each slab alone, for up to three pairs of endings. The values are those of the pair with the highest work of separation less the cost of its two cuts, which is the potential's less what the bare slabs gain in DFT. Band edges are those of the unstrained bulk crystals in HSE06, plus any spin–orbit shift from r²SCAN in VASP, lined up by the atoms' potentials in each slab's middle, and followed to the interface along any field there.", "check_against_measurements": {"summary": "The barriers were compared with published measurements on 249 pairs, whatever face was measured and with a pair's two barriers related by its measured gap, and were 0.45 eV off for electrons and 0.53 for holes (root mean square), with the largest misses on wide gaps. Their differences between two substrates under one metal beat predicting none, though for electrons only narrowly without the gaps of over 5 eV, but those between two metals on one substrate didn't: they were 0.44 eV off against 0.38, though 70% of those measured at 0.2 eV or more had the right sign. The works were compared with those of 62 pairs, mostly from liquid drops on ceramics or glass and then raised by 28% (the median by which the solid metals' calculated surface energies exceed their liquids' measured surface tensions), and were 0.76 J/m² too high on average, most of all on nitrides, SiC and diamond, and their differences were worse than predicting none (1.04 against 0.54 J/m²). The dipole is unchecked. Where two metals' barriers were calculated to differ by 0.65 eV or more, the measured difference was typically a third of that, so a ranking of metals is the calculation's, and may not hold in real contacts. The 25 electron barriers that were calculated at 0.6 eV or less, with 1.5 eV or more for holes, were 0.5 eV too low on average. About a fifth of the library was added after this comparison: most of its magnets, ordered alloys and semimetals, every crystal of over 24 atoms, and those with Pr, Nd or a noble gas. Eleven electron barriers with those metals, seven of them Cr's, were then 0.77 eV off, or 0.43 without Cr on BN, which was 2.2 eV too low. Three more were stopped unfinished.", "properties": {"electron barrier": {"bar": "missed, with an error in a change of substrate of 0.63 eV, against a bar of 0.40 and 1.31 for predicting no change", "least_change_taken_as_resolved": "0.65 eV"}, "hole barrier": {"bar": "missed, with an error in a change of substrate of 0.80 eV, against a bar of 0.40 and 1.71 for predicting no change", "least_change_taken_as_resolved": "0.8 eV"}}, "failed": {"a barrier's change between two metals on one substrate": "an error of 0.44 eV, against a bar of 0.40 and 0.38 for predicting no change", "work of separation": "an error in a change of 1.04 J/m², against a bar of 0.45 and 0.54 for predicting no change"}}, "known_limit": "Against measurements of liquid metals on crystals with a gap, this method's works of separation did worse than predicting no change. They are those of ideal, clean faces, and can be many times the measured ones, above all on diamond, SiC and nitrides. Our DFT code often warns that a k-mesh, which is shifted off Γ, lacks the crystal's symmetry. For 107 bulk crystals with that warning, the HSE06 gaps were within 0.1 eV of VASP's. Its effect on the slabs is untested.", "warnings": ["Spin–orbit coupling may close or invert GeTe's gap, which these edges don't allow for, so they may be out by a few tenths of an eV.", "Nothing tests how far the two crystals would react in time, or whether this interface could be grown. Other faces, endings or oxygen contents can give very different values."], "caution": "Some of these results are doubtful; see the notes after them.", "substrate": {"formula": "GeTe", "space_group": "Fm-3m", "lattice_lengths_A": [5.945, 5.945, 5.945], "face": "(110)", "cells_in_the_ending": 1, "outer_planes_before_relaxing": "GeTe, GeTe at 2.1 Å", "on_the_relaxed_bare_face": "each element's outermost atom lies at a depth of 0.0 Å for Te and 0.3 Å for Ge", "hse06_gap_eV": 0.28, "r2scan_rvv10_gap_without_spin_orbit_coupling_eV": 0.12, "spin_orbit_coupling_included": true, "bare_ionisation_energy_eV": 4.57, "bare_electron_affinity_eV": 4.29}, "film": {"formula": "FeNi3", "space_group": "Pm-3m", "lattice_lengths_A": [3.505, 3.505, 3.505], "face": "(110)", "cells_in_the_ending": 1, "outer_planes_before_relaxing": "Ni₂, FeNi at 1.2 Å, Ni₂ at 2.5 Å", "on_the_relaxed_bare_face": "each element's outermost atom lies at a depth of 0.0 Å for Ni and 1.1 Å for Fe", "note": "The lattice lengths are the unstrained crystal's, and the bare levels the strained film's.", "bare_work_function_eV": 4.55}, "fit": "3 cells of FeNi₃(110) on 2 of GeTe(110), with [1-11] along [001], in 50.0 Å² and 104 atoms; the film is strained by −2.1% and −2.1% in the plane and +2.3% along its normal", "values": {"electron_barrier_eV": 0.07, "hole_barrier_eV": 0.21, "work_of_separation_J_per_m2": 2.84, "shortest_distance_across_A": 2.25, "interface_dipole_eV": 0.19}, "standard_errors": {"electron_barrier_eV": 0.2, "hole_barrier_eV": 0.2, "interface_dipole_eV": 0.2}, "definitions": {"electron_barrier_eV": "The substrate's conduction edge less the Fermi level.", "hole_barrier_eV": "The Fermi level less the substrate's valence edge.", "work_of_separation_J_per_m2": "The energy to part the interface into two relaxed slabs, with the film still strained.", "shortest_distance_across_A": "The shortest distance between an atom of the substrate and one of the film.", "interface_dipole_eV": "How far joining raises the film's levels against the substrate's, from where a common vacuum level puts them.", "standard_errors": "Rough allowances for tied endings, a field in a slab, charge in r²SCAN's bands or a semimetal's gap on the k-mesh. They aren't statistical, and leave out the method's own error."}, "search": ["the learned potential PET-MAD, with D3's dispersion, relaxed 32 placings of 2 pairs of endings, and has a work of separation of 2.96 J/m² for this one", "GeTe ends, before relaxing and in one cell of its face, in GeTe, GeTe at 2.1 Å", "FeNi₃ ends, before relaxing and in one cell of its face, in Ni₂, FeNi at 1.2 Å, Ni₂ at 2.5 Å", "the potential has no spin, and was given Cr in place of Fe", "in the search, ferromagnetic FeNi₃ kept its bulk's structure throughout"], "other_endings": ["in the same DFT with FeNi₃ ending in FeNi, Ni₂ at 1.2 Å, FeNi at 2.5 Å, which ranks 0.41 J/m² behind: electron barrier 0.19 eV, hole barrier 0.09 eV, dipole −0.32 eV and work of separation 2.43 J/m², with a bare work function of 4.16 eV for FeNi₃ and Ni–Ge nearest across (its joined cell's furthest atom, of Ge, moved 1.88 Å; less sure, for charge in r²SCAN's own bands and a rearranged joined cell)"], "bonding": "shortest distance across 2.25 Å (Ni–Ge, the film's atom first); contacts within 1.17 times their covalent radii and 0.7 Å of both atoms' shortest: Ni–Ge 18.0 per nm² at 2.25–2.56 Å, Ni–Te 18.0 per nm² at 2.46–2.94 Å, Fe–Ge 2.0 per nm² at 2.56 Å, Fe–Te 2.0 per nm² at 2.91 Å", "structure": {"cell_A": [[0.0, 5.945, 0.0], [-8.407, 0.0, 0.0], [0.0, 0.0, 48.0]], "symbols": "Ge Te Ge Te Ge Te Ge Te Ge Te Ge Te Ge Te Ge Te Ge Te Ge Te Ge Te Ge Te Ge Te Ge Te Ge Te Ge Te Ge Te Ge Te Ge Te Ge Te Ge Te Ge Te Fe Ni Ni Ni Fe Ni Ni Ni Fe Ni Ni Ni Fe Ni Ni Ni Fe Ni Ni Ni Fe Ni Ni Ni Fe Ni Ni Ni Fe Ni Ni Ni Fe Ni Ni Ni Fe Ni Ni Ni Fe Ni Ni Ni Fe Ni Ni Ni Fe Ni Ni Ni Fe Ni Ni Ni Fe Ni Ni Ni", "substrate_atoms": 44, "positions_from_the_learned_potential_A": [[-4.2, 0.17, 7.15], [-4.2, 2.89, 6.86], [-2.1, 3.04, 8.74], [-2.1, 5.88, 8.99], [-4.2, 0.19, 11.27], [-4.2, 2.92, 11.19], [-2.1, 2.97, 13.22], [-2.1, 0.0, 13.22], [-4.2, 0.0, 15.32], [-4.2, 2.97, 15.32], [-2.1, 2.97, 17.43], [-2.1, 0.0, 17.43], [-4.2, 0.0, 19.53], [-4.2, 2.97, 19.53], [-2.1, 2.97, 21.63], [-2.1, 0.0, 21.63], [-4.1, 5.89, 23.81], [-4.2, 3.04, 23.83], [-2.12, 2.86, 25.76], [-2.04, 0.11, 25.82], [-2.75, 5.76, 28.51], [-4.32, 3.27, 28.12], [-8.4, 0.17, 7.15], [-8.4, 2.89, 6.86], [-6.3, 3.04, 8.74], [-6.3, 5.88, 8.99], [-8.41, 0.19, 11.27], [-0.0, 2.92, 11.19], [-6.31, 2.97, 13.22], [-6.31, 0.0, 13.22], [0.0, 0.0, 15.32], [0.0, 2.97, 15.32], [-6.31, 2.97, 17.43], [-6.31, 0.0, 17.43], [0.0, 0.0, 19.53], [0.0, 2.97, 19.53], [-6.31, 2.97, 21.63], [-6.31, 0.0, 21.63], [-8.3, 5.9, 23.8], [-0.01, 3.06, 23.81], [-6.27, 2.86, 25.76], [-6.25, 0.11, 25.8], [-6.84, 5.86, 28.53], [-0.05, 3.37, 28.22], [-0.0, 3.58, 41.14], [-7.01, 5.56, 41.14], [-0.7, 5.56, 39.88], [-2.1, 3.58, 39.88], [-1.4, 1.59, 38.61], [-0.0, 3.58, 38.61], [-2.1, 3.58, 37.34], [-0.7, 5.56, 37.34], [-0.0, 3.58, 36.08], [-1.4, 1.59, 36.08], [-0.7, 5.56, 34.81], [-2.1, 3.58, 34.81], [-1.4, 1.59, 33.54], [-0.0, 3.58, 33.54], [-2.1, 3.58, 32.27], [-0.7, 5.56, 32.27], [-0.0, 3.58, 31.01], [-1.4, 1.59, 31.01], [-0.7, 5.56, 29.74], [-2.1, 3.58, 29.74], [-2.8, 5.56, 41.14], [-1.4, 1.59, 41.14], [-3.5, 1.59, 39.88], [-4.91, 5.56, 39.88], [-4.21, 3.58, 38.61], [-2.8, 5.56, 38.61], [-4.91, 5.56, 37.34], [-3.5, 1.59, 37.34], [-2.8, 5.56, 36.08], [-4.21, 3.58, 36.08], [-3.5, 1.59, 34.81], [-4.91, 5.56, 34.81], [-4.21, 3.58, 33.54], [-2.8, 5.56, 33.54], [-4.91, 5.56, 32.27], [-3.5, 1.59, 32.27], [-2.8, 5.56, 31.01], [-4.21, 3.58, 31.01], [-3.5, 1.59, 29.74], [-4.91, 5.56, 29.74], [-5.61, 1.59, 41.14], [-4.21, 3.58, 41.14], [-6.31, 3.58, 39.88], [-7.71, 1.59, 39.88], [-7.01, 5.56, 38.61], [-5.61, 1.59, 38.61], [-7.71, 1.59, 37.34], [-6.31, 3.58, 37.34], [-5.61, 1.59, 36.08], [-7.01, 5.56, 36.08], [-6.31, 3.58, 34.81], [-7.71, 1.59, 34.81], [-7.01, 5.56, 33.54], [-5.61, 1.59, 33.54], [-7.71, 1.59, 32.27], [-6.31, 3.58, 32.27], [-5.61, 1.59, 31.01], [-7.01, 5.56, 31.01], [-6.31, 3.58, 29.74], [-7.71, 1.59, 29.74]], "relaxed_positions_A": [[-4.2, 0.17, 7.15], [-4.2, 2.89, 6.86], [-2.1, 3.04, 8.74], [-2.1, 5.88, 8.99], [-4.2, 0.19, 11.27], [-4.2, 2.92, 11.19], [-2.1, 2.97, 13.22], [-2.1, 0.0, 13.22], [-4.2, 0.0, 15.32], [-4.2, 2.97, 15.32], [-2.1, 2.97, 17.43], [-2.1, 0.0, 17.43], [-4.2, 0.0, 19.53], [-4.2, 2.97, 19.53], [-2.1, 2.97, 21.63], [-2.1, 0.0, 21.63], [-4.13, 5.89, 23.82], [-4.21, 3.03, 23.79], [-2.14, 2.92, 25.78], [-2.09, 0.09, 25.83], [-2.61, 5.86, 28.56], [-4.28, 3.26, 28.14], [-8.4, 0.17, 7.15], [-8.4, 2.89, 6.86], [-6.3, 3.04, 8.74], [-6.3, 5.88, 8.99], [-8.41, 0.19, 11.27], [-0.0, 2.92, 11.19], [-6.31, 2.97, 13.22], [-6.31, 0.0, 13.22], [0.0, 0.0, 15.32], [0.0, 2.97, 15.32], [-6.31, 2.97, 17.43], [-6.31, 0.0, 17.43], [0.0, 0.0, 19.53], [0.0, 2.97, 19.53], [-6.31, 2.97, 21.63], [-6.31, 0.0, 21.63], [-8.29, 5.89, 23.81], [-0.01, 3.03, 23.79], [-6.31, 2.9, 25.76], [-6.28, 0.1, 25.84], [-6.75, 5.9, 28.67], [-0.07, 3.33, 28.15], [-0.0, 3.57, 41.11], [-7.01, 5.55, 41.11], [-0.7, 5.55, 39.84], [-2.1, 3.57, 39.84], [-1.4, 1.59, 38.57], [-0.0, 3.57, 38.57], [-2.1, 3.57, 37.3], [-0.7, 5.55, 37.3], [-0.0, 3.57, 36.04], [-1.4, 1.59, 36.04], [-0.7, 5.55, 34.79], [-2.1, 3.56, 34.79], [-1.41, 1.58, 33.5], [-0.0, 3.57, 33.53], [-2.11, 3.55, 32.26], [-0.68, 5.55, 32.28], [-0.03, 3.57, 31.05], [-1.42, 1.56, 31.0], [-0.59, 5.49, 29.65], [-2.16, 3.61, 29.69], [-2.8, 5.55, 41.11], [-1.4, 1.59, 41.11], [-3.51, 1.59, 39.84], [-4.91, 5.55, 39.84], [-4.21, 3.57, 38.57], [-2.8, 5.55, 38.57], [-4.91, 5.55, 37.3], [-3.51, 1.59, 37.3], [-2.8, 5.55, 36.04], [-4.21, 3.57, 36.04], [-3.51, 1.59, 34.79], [-4.91, 5.55, 34.79], [-4.21, 3.57, 33.52], [-2.8, 5.54, 33.54], [-4.9, 5.55, 32.25], [-3.52, 1.58, 32.28], [-2.76, 5.54, 31.1], [-4.22, 3.54, 31.07], [-3.51, 1.6, 29.79], [-4.72, 5.4, 29.63], [-5.61, 1.59, 41.11], [-4.21, 3.57, 41.11], [-6.31, 3.57, 39.84], [-7.71, 1.59, 39.84], [-7.01, 5.55, 38.57], [-5.61, 1.59, 38.57], [-7.71, 1.59, 37.3], [-6.31, 3.57, 37.3], [-5.61, 1.59, 36.04], [-7.01, 5.55, 36.04], [-6.31, 3.56, 34.79], [-7.71, 1.59, 34.79], [-7.0, 5.54, 33.54], [-5.61, 1.59, 33.51], [-7.71, 1.58, 32.27], [-6.32, 3.56, 32.24], [-5.61, 1.56, 30.92], [-6.99, 5.56, 31.06], [-6.35, 3.62, 29.68], [-7.78, 1.62, 29.78]], "largest_force_eV_per_A": 0.068}, "notes_on_the_results": {"warnings": ["The Fermi level has reached r²SCAN's own conduction band, whose carriers hold it back, so the barriers are less sure. The edges are read just behind the relaxed atoms.", "The joined cell has rearranged, moving an atom of Ge in GeTe by 1.8 Å, and another search could end elsewhere."]}, "run_times": ["structure search with the learned potential PET-MAD and D3 (104 atoms): 197 s on 16 vCPUs (AMD EPYC).", "r²SCAN+rVV10 potentials and edges of a bulk crystal in our DFT code (2 atoms): 3 s on 16 vCPUs (AMD EPYC).", "HSE06 band edges of a bulk crystal in our DFT code (2 atoms): 5 s on 16 vCPUs (AMD EPYC).", "r²SCAN+rVV10 relaxation of a slab in our DFT code, 5 runs (44 to 104 atoms): 55 to 1,525 s each on 16 vCPUs (AMD EPYC, Intel Xeon).", "r²SCAN+rVV10 single point of a slab in our DFT code, 2 runs (104 atoms): 494 to 544 s each on 60 vCPUs (Intel Xeon).", "r²SCAN+rVV10 single point of a slab in our DFT code, 3 runs (44 to 60 atoms): 53 to 326 s each on 16 vCPUs (AMD EPYC, Intel Xeon)."]}